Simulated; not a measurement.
{"property": "segregation of a dopant, solute or vacancy to a planar fault", "host": "GaAs", "host_structure": "zinc-blende", "fault": "coherent twin boundary on (1 1 1)", "guest": "Te on a site of As, at a charge of +1", "series": ["Guests on sites of As at the coherent twin boundary on (1 1 1) in zinc-blende GaAs"], "definition": "A segregation energy is that of the cell with the guest at a site, less that with it at the reference, 7.8 Å from the fault's middle. A negative one means that the fault binds the guest. The twin is a rotated one, which keeps the crystal's polarity. The cell has a uniform background of opposite charge, and no free carriers. The record is for this charge alone, which needn't be the stable one. The fault is polar: in r²SCAN an electron's potential energy steps by +0.001 eV across it, as the height rises towards the cation face. So a positive guest lies 0.001 eV higher anywhere below the fault, until free carriers screen the step. Its energies are shifted to count from the crystal on the other side, with the repeated cell's own field taken out. Every method takes r²SCAN's step, so they agree more than they otherwise would. ", "method": "r²SCAN in VASP 6.6.1, with plane waves and PAW, in a fixed periodic cell of 240 sites, in which the faults lie 16 Å apart and the guest 13.9 Å from its images. The learned potential PET-MAD, which knows no charge, relaxed 20 starts, with the guest or its neighbours pushed off each site. r²SCAN relaxed every atom, from each ideal site, shaken and without symmetry. It took the PAW files As, Ga and Te_GW, and our own optimiser moved the atoms. Any Bader charges are critic2's, on VASP's grid, and any moments are within the PAW spheres. The plane waves had a cutoff of 350 eV, with Gaussian smearing of 0.01 eV, and energies are taken to zero width. The k-mesh was 2×2×1, shifted off Γ. Each final structure was run with and without spin, unless it had closed shells and a gap of over 0.4 eV, and the lower state kept. HSE06 and PBEsol repeated the main sites as single points on r²SCAN's structures, at 350 and 350 eV. The structures were scaled by 1.002 for PBEsol, which brings the pure host to that functional's own volume. HSE06 began from r²SCAN's spin, at the one k-point (¼, ¼, ¼) and with a coarser grid for the orbitals, and its energies add r²SCAN's change from those to its own mesh and grid. There is no spin–orbit coupling, and no vibration or temperature. Neighbours are listed out to 3.00 Å, or to 1.22 times the nearest one's distance if that is more. The clean fault's and the perfect crystal's values are from smaller cells, with their own meshes and cutoffs. VASP's warning BRMIX is harmless where it comes from starting a charged cell with neutral atoms' densities.", "known_errors": "No segregation energy has been checked against a measurement. Wider or longer cells moved ten guests' energies by 0.003 eV (3%) on average, and at most by 0.019. A search with about three times the starts, and harder shakes, changed one of 32 cases drawn at random by over 0.01 eV: an interstitial H, by 0.08. None of those guests had a lone pair. Any checks and tests that are quoted were made in another program, our DFT code, on like cells. On 33 cases in semiconductors, the two programs' segregation energies differed on average by 0.005 eV (2%) in r²SCAN and 0.004 (2%) in HSE06, and at most by 0.04 of 1.5 eV.", "segregation_energy_on_the_site_nearest_the_fault's_middle_eV": {"r2SCAN": -0.036, "HSE06": -0.03, "PBEsol": -0.033}, "agreement": "The methods agree on the sign. They span 0.006, or 18% of their mean size.", "sites": [{"height_ang": 1.23, "segregation_energy_eV": {"r2SCAN": -0.036, "HSE06": -0.03, "PBEsol": -0.033}, "r2SCAN": {"without_the_guest": {"stacking": "hexagonal", "neighbours_ang": "3 Ga at 2.456, 1 Ga at 2.469"}, "neighbours_ang": "3 Ga at 2.686, 1 Ga at 2.701", "move_off_the_site_ang": 0.0, "bader_charge_e": -0.5, "gap_on_a_mesh_that_misses_the_band_edges_eV": 1.63}}, {"height_ang": -2.06, "segregation_energy_eV": {"r2SCAN": -0.015, "HSE06": -0.012, "PBEsol": -0.016}, "r2SCAN": {"without_the_guest": {"stacking": "cubic", "neighbours_ang": "4 Ga at 2.457"}, "neighbours_ang": "4 Ga at 2.686", "move_off_the_site_ang": 0.0, "bader_charge_e": -0.5, "gap_on_a_mesh_that_misses_the_band_edges_eV": 1.63}}, {"height_ang": 4.51, "segregation_energy_eV": {"r2SCAN": -0.001}, "r2SCAN": {"without_the_guest": {"stacking": "cubic", "neighbours_ang": "4 Ga at 2.455"}, "neighbours_ang": "4 Ga at 2.684", "move_off_the_site_ang": 0.0, "bader_charge_e": -0.5, "gap_on_a_mesh_that_misses_the_band_edges_eV": 1.66}}, {"height_ang": -5.33, "segregation_energy_eV": {"r2SCAN": 0.0}, "r2SCAN": {"without_the_guest": {"stacking": "cubic", "neighbours_ang": "4 Ga at 2.456"}, "neighbours_ang": "3 Ga at 2.684, 1 Ga at 2.688", "move_off_the_site_ang": 0.0, "bader_charge_e": -0.5, "gap_on_a_mesh_that_misses_the_band_edges_eV": 1.68}}, {"height_ang": 7.78, "role": "the reference", "stands_at_eV": 0.0, "r2SCAN": {"without_the_guest": {"stacking": "cubic", "neighbours_ang": "4 Ga at 2.456"}, "neighbours_ang": "4 Ga at 2.685", "move_off_the_site_ang": 0.0, "bader_charge_e": -0.5, "gap_on_a_mesh_that_misses_the_band_edges_eV": 1.67}}], "clean_fault_r2SCAN": {"energy_mJ_per_m2": 24.1, "expansion_along_the_normal_ang": 0.014, "volume_for_each_site_ang3": 22.83}, "perfect_crystal_r2SCAN": {"space_group": "F-43m (216)", "unstrained_cell_to_which_the_indices_refer": {"a_ang": 5.672, "b_ang": 5.672, "c_ang": 5.672, "alpha": 90.0, "beta": 90.0, "gamma": 90.0}, "bulk_modulus_at_fixed_shape_and_sites_GPa": 74, "unstrained_gap_on_its_own_denser_mesh_eV": 0.98}, "structures_r2SCAN": {"about": "The atoms are those nearest the guest, in Å from it, with z along the fault's normal.", "cell_ang": [[12.032, -6.947, 0.0], [0.0, 13.893, 0.0], [0.0, 0.0, 32.775]], "at_a_height_of_1.23_ang": ["Te 0.000 0.000 0.000", "Ga 2.190 1.265 0.902", "Ga 0.001 -2.530 0.903", "Ga -2.190 1.266 0.903", "Ga 0.001 0.001 -2.701", "As -2.032 -3.504 -0.004", "As -4.051 -0.008 -0.004", "As 2.019 3.513 -0.005", "As 4.052 -0.008 -0.005", "As 2.035 -3.504 -0.005", "As -2.017 3.514 -0.005", "As 2.019 1.166 3.323", "As 0.002 -2.330 3.323", "As -2.017 1.166 3.323", "As 2.035 1.175 -3.327", "As 0.000 -2.349 -3.327", "As -2.035 1.175 -3.327"], "at_the_reference": ["Te 0.000 0.000 0.000", "Ga 2.189 1.263 0.902", "Ga 0.000 -2.528 0.902", "Ga -2.189 1.263 0.902", "Ga 0.000 0.001 -2.688", "As 2.017 3.512 -0.005", "As -4.050 -0.009 -0.006", "As -2.017 3.512 -0.005", "As 4.051 -0.009 -0.005", "As -2.033 -3.504 -0.006", "As 2.033 -3.504 -0.006", "As -2.036 -1.175 -3.306", "As 2.036 -1.175 -3.306", "As 0.000 2.351 -3.306", "As -2.017 1.164 3.324", "As 2.018 1.163 3.324", "As 0.001 -2.331 3.324"]}, "run_times": ["r²SCAN relaxation of the perfect crystal, in VASP (2 atoms): 119 s on 16 vCPUs (AMD EPYC).", "r²SCAN relaxation of a fault, with single points of it and of the perfect crystal, in VASP, 2 runs (20 to 44 atoms): 1,407 to 1,869 s each on 32 vCPUs (AMD EPYC).", "a search of a guest's sites and forms on the learned potential PET-MAD (240 atoms): 96 s on 16 vCPUs (AMD EPYC).", "r²SCAN runs of the wide cell without a guest, in VASP, 2 runs (240 atoms): 723 to 3,618 s each on 32 vCPUs (AMD EPYC).", "r²SCAN relaxation and single point of a guest at one site, in VASP, 5 runs (240 atoms): 2,383 to 3,418 s each on 32 vCPUs (AMD EPYC).", "HSE06 single points on r²SCAN's structures, in VASP, 3 runs (240 atoms): 4,459 to 4,867 s each on 32 vCPUs (AMD EPYC, Intel Xeon).", "PBEsol search for the perfect crystal's volume, in VASP (2 atoms): 22 s on 16 vCPUs (Intel Xeon).", "PBEsol single points on r²SCAN's structures, in VASP, 3 runs (240 atoms): 345 to 431 s each on 32 vCPUs (AMD EPYC, Intel Xeon)."]}